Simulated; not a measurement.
{"reaction": "Sn(OH)2Cl2 + H2O → Sn(OH)3Cl + HCl", "what": "Protolysis in the gas: the OH of H2O takes the place of Cl on Sn, and that leaves with its H.", "about": "One reaction of two uncharged molecules in the gas. The first is a precursor for atomic layer or chemical vapour deposition, a fragment of one or the product of its earlier exchanges, and the other a co-reactant, etchant, by-product or radical that it may meet. Such reactions run where doses overlap, and are only analogues of those on a surface. The reaction was listed by rule, so the same pair may react faster in another way, and its molecules may never have been made. Each is taken as a monomer, though some, such as BH3 and many of Al's, dimerise. Formulas show which atoms are joined, and no multiple bonds.", "method": {"program": "PySCF 2.15.1, in Gaussian basis sets with density fitting. Elements beyond Kr have scalar-relativistic core potentials, and lighter ones no relativity.", "search": "The learned potential OrbMol-v2 searched each molecule's shapes, conformers and spins. It sought the path from random guesses with the bonds half made, and by drawing the free molecules together, and followed each saddle down on both sides. Isomers of one complex are taken to interconvert freely.", "structures": "The lowest few forms of each molecule and the lowest path's saddles were relaxed in ωB97X-D3(BJ), in def2-TZVP with def2-SVP on C and H. So were that path's intermediates, and the reactants' complex and the deepest one where the potential binds them by over 34 kJ/mol, in one whole spin. That functional also gave the harmonic vibrations (by finite differences), the dipoles, the Mayer bond orders and the Hirshfeld charges, whose free atoms are spherical, spin-restricted Hartree–Fock ones.", "energies": "Single points on those structures in def2-TZVPD, with no counterpoise correction. ωB97M-V is the main method, and each molecule has the spin that is lowest in it. Open shells are unrestricted, and so is a singlet saddle, pair's complex or molecule with a partly filled d shell, where ωB97X-D3(BJ) finds that lower. Those states were tested for stability only in that functional, from which the others start. The d⁰ molecules of Cr, Ru and Os were tested too, unless a doubt says otherwise, but are taken as open shells only where all four functionals prefer that by 8 kJ/mol or more, since exact exchange favours it. Other singlet molecules are restricted and untested. r²SCAN has no exact exchange, and usually puts barriers too low. Spin–orbit coupling is left out, but for the levels of free O, OH and halogen atoms, which are from separate first-order PBE0 runs in our DFT code.", "CCSD(T)": "On restricted Hartree–Fock orbitals with a frozen core, in def2-TZVPP, plus MP2's change on going to def2-QZVPP. It isn't extrapolated to a complete basis. Transition metals' outer s and p shells, and the d shells of Ga to Br and In to I, are correlated in these valence bases with no counterpoise correction, which overbinds their saddles and complexes (by up to 26 kJ/mol, or 39%, in a few tests in MP2).", "thermal_terms": "Ideal gases at 1 bar, of rigid rotors with unscaled harmonic vibrations, each in one conformer. The entropy of modes under about 100 cm⁻¹ is damped by Grimme's formula. All the methods share these terms.", "rates": "Transition-state theory from the free reactants over each saddle, with Eckart's tunnelling. That is in series with their meeting, as hard spheres 5 Å across, and with the products' parting, by detailed balance with such a meeting (or for a single product, with its falling apart at kT/h). They're forward rates, in the limit of high pressure, with any complex in a steady state. An error of 10 kJ/mol changes one eightfold at 300 °C. The shared entropies' error can be tenfold too, and isn't in the spread."}, "known_errors": ["Against measurements on small molecules, ωB97M-V missed three of our five marks. Its reaction enthalpies are off by 7 kJ/mol on average (8%) in 27 cases with no transition metal, which passed, and by 20 (24%) in 14 with one, which missed. Its 16 rates of abstraction are off threefold on average, which passed. Its 12 other rates are off twentyfold, and their changes between like cases by 106%, which missed. The worst are its only two of transition metals: Ti(NMe2)4 with NH3 is ten million times too slow, for no known reason, and Fe(CO)4 with H2, which changes spin, 20,000 times too fast. Its 20 activation energies are off by 7 kJ/mol (42%), which missed. In that order CCSD(T), which lacks that Ti case, is off by 6%, 16%, elevenfold, eightfold and 21%. Four more cases have no calculated rate. Nearly all the rates are of silanes and germanes, and none is of Mo, W, Ru, Rh or Ir, nor of an exchange between centres, a silylation, an addition to an oxo or a transfer of O.", "In 47 random cases with a rate, most of them small, a separate search from other random starts gave one over ten times higher in 1 (2%), by 300,000 times, and over ten times lower in 2.", "DFT refines only the potential's lowest saddle for a stage, unless that fails. "], "molecules": {"Sn(OH)2Cl2": {"spin": "singlet", "reacting_bonds": ["Sn–Cl 2.29 Å, order 1.01"], "charges_e": ["Sn +0.70"], "dipole_D": 0.49, "symmetry_number": 2}, "H2O": {"spin": "singlet", "reacting_bonds": ["H–O 0.96 Å, order 1.00"], "dipole_D": 2.05, "symmetry_number": 2}, "Sn(OH)3Cl": {"spin": "singlet", "reacting_bonds": ["Sn–O 1.94 Å, order 1.01"], "charges_e": ["Sn +0.76"], "dipole_D": 1.33, "symmetry_number": 1}, "HCl": {"spin": "singlet", "reacting_bonds": ["H–Cl 1.28 Å, order 0.99"], "dipole_D": 1.26, "symmetry_number": 1}}, "reaction_enthalpy_at_298_K_kJ_mol": {"ωB97M-V": 55.2, "PW6B95-D3(BJ)": 58.5, "PBE0-D3(BJ)": 60.3, "r²SCAN-D4": 55.6, "CCSD(T)": 52.6, "range": "7.7 kJ/mol, 14% of their mean size", "signs": "agree"}, "of_which_zero_point_kJ_mol": -6.7, "reaction_entropy_at_298_K_J_mol_K": 4.0, "ωB97M-V_reaction_free_energy_at_1_bar_kJ_mol": {"100 °C": 53.7, "200 °C": 53.1, "300 °C": 52.3, "400 °C": 51.5}, "paths": [{"whole_spin": "singlet", "tries": 276, "path": "The lowest found. A lower one may exist.", "stages": [{"saddle_between": "the reactants' complex and the products' complex, by descents in DFT", "imaginary_mode_cm-1": "507i", "enthalpy_over_the_free_reactants_at_298_K_kJ_mol": {"ωB97M-V": 35.7, "PW6B95-D3(BJ)": 39.5, "PBE0-D3(BJ)": 31.4, "r²SCAN-D4": 21.2, "CCSD(T)": 38.6, "range": "18.3 kJ/mol, 55% of their mean size", "signs": "agree"}, "of_which_zero_point_kJ_mol": -1.5, "entropy_at_298_K_J_mol_K": -163.1, "parting": ["Sn–Cl 3.04 Å, order 0.28", "H–O 1.30 Å, order 0.33"], "forming": ["Sn–O 2.03 Å, order 0.70", "H–Cl 1.48 Å, order 0.61"], "charge_on_the_first_reactants_atoms_e": -0.04, "structure_Å": "Sn 0.00 0.00 0.00; Cl -1.52 -0.92 -1.42; Cl 1.69 0.67 2.44; O 1.72 -0.63 -0.61; H 2.41 -0.34 0.01; O -0.41 1.87 0.16; H 0.12 2.27 0.86; O -0.43 -0.88 1.78; H -0.45 -1.85 1.79; H 0.57 -0.30 2.36"}], "lowest_complexes_found": [{"what": "the reactants' complex", "enthalpy_over_the_free_reactants_at_298_K_kJ_mol": {"ωB97M-V": -55.3, "PW6B95-D3(BJ)": -49.4, "PBE0-D3(BJ)": -50.7, "r²SCAN-D4": -57.8, "range": "8.4 kJ/mol, 16% of their mean size", "signs": "agree"}, "entropy_at_298_K_J_mol_K": -159.0, "parting": ["Sn–Cl 2.29 Å, order 1.03", "H–O 0.97 Å, order 0.95"], "forming": ["Sn–O 2.33 Å, order 0.41", "H–Cl 3.82 Å, order 0.00"], "charge_on_the_first_reactants_atoms_e": -0.2}]}], "rates": {"°C": [100, 200, 300, 400], "log10_rate_constant_cm3_per_molecule_and_s": {"ωB97M-V": [-19.9, -18.7, -17.9, -17.3], "PW6B95-D3(BJ)": [-20.5, -19.1, -18.2, -17.6], "PBE0-D3(BJ)": [-19.3, -18.2, -17.5, -16.9], "r²SCAN-D4": [-18.0, -17.1, -16.6, -16.1], "CCSD(T)": [-20.3, -19.0, -18.1, -17.5], "range": [2.5, 2.0, 1.6, 1.5]}, "ωB97M-V_log10_chance_per_collision": [-10.7, -9.5, -8.7, -8.1], "ωB97M-V_limited_at_300_°C_by": "a saddle", "ωB97M-V_tunnelling_factor_at_the_highest_saddle": [1.0, 1.0, 1.0, 1.0]}, "run_times": ["search over shapes, conformers and spins, with the learned potential OrbMol-v2, 4 runs (2 to 8 atoms): 10 to 31 s each on 4 vCPUs (AMD EPYC, Intel Xeon).", "ωB97X-D3(BJ) relaxations and vibrations, and single points in four functionals, in PySCF, 2 runs (7 to 8 atoms): 316 to 662 s each on 8 vCPUs (AMD EPYC).", "ωB97X-D3(BJ) relaxations and vibrations, and single points in four functionals, in PySCF, 2 runs (2 to 3 atoms): 8 to 18 s each on 4 vCPUs (AMD EPYC).", "search for a reaction's path, with the learned potential OrbMol-v2, 2 runs (10 atoms): 207 to 434 s each on 16 vCPUs (AMD EPYC).", "ωB97X-D3(BJ) saddle search and vibrations, and single points in four functionals, in PySCF (10 atoms): 952 s on 8 vCPUs (AMD EPYC).", "ωB97X-D3(BJ) relaxation of a complex, its vibrations, and single points in four functionals, in PySCF (10 atoms): 403 s on 8 vCPUs (AMD EPYC).", "CCSD(T) in a triple-zeta basis, and MP2 in that and a quadruple-zeta one, in PySCF (10 atoms): 860 s on 16 vCPUs (AMD EPYC).", "CCSD(T) in a triple-zeta basis, and MP2 in that and a quadruple-zeta one, in PySCF, 2 runs (7 to 8 atoms): 262 to 333 s each on 8 vCPUs (AMD EPYC).", "CCSD(T) in a triple-zeta basis, and MP2 in that and a quadruple-zeta one, in PySCF, 2 runs (2 to 3 atoms): 4 to 5 s each on 4 vCPUs (AMD EPYC)."]}